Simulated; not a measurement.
{"reaction": "Ir(MeCp) + CH3OH → IrH(CH3O)(MeCp)", "what": "Oxidative addition in the gas: the metal inserts into the O–H bond of CH3OH.", "abbreviations": {"MeCp": "methylcyclopentadienyl, C6H7"}, "about": "One reaction of two uncharged molecules in the gas. The first is a precursor for atomic layer or chemical vapour deposition, a fragment of one or the product of its earlier exchanges, and the other a co-reactant, etchant, by-product or radical that it may meet. Such reactions run where doses overlap, and are only analogues of those on a surface. The reaction was listed by rule, so the same pair may react faster in another way, and its molecules may never have been made. Each is taken as a monomer, though some, such as BH3 and many of Al's, dimerise. Formulas show which atoms are joined, and no multiple bonds.", "method": {"program": "PySCF 2.15.1, in Gaussian basis sets with density fitting. Elements beyond Kr have scalar-relativistic core potentials, and lighter ones no relativity.", "search": "The learned potential OrbMol-v2 searched each molecule's shapes, conformers and spins. It sought the path from random guesses with the bonds half made, and by drawing the free molecules together, and followed each saddle down on both sides. Isomers of one complex are taken to interconvert freely.", "structures": "The lowest few forms of each molecule and the lowest path's saddles were relaxed in ωB97X-D3(BJ), in def2-TZVP with def2-SVP on C and H. So were that path's intermediates, and the reactants' complex and the deepest one where the potential binds them by over 34 kJ/mol, in one whole spin. That functional also gave the harmonic vibrations (by finite differences), the dipoles, the Mayer bond orders and the Hirshfeld charges, whose free atoms are spherical, spin-restricted Hartree–Fock ones.", "energies": "Single points on those structures in def2-TZVPD, with no counterpoise correction. ωB97M-V is the main method, and each molecule has the spin that is lowest in it. Open shells are unrestricted, and so is a singlet saddle, pair's complex or molecule with a partly filled d shell, where ωB97X-D3(BJ) finds that lower. Those states were tested for stability only in that functional, from which the others start. The d⁰ molecules of Cr, Ru and Os were tested too, unless a doubt says otherwise, but are taken as open shells only where all four functionals prefer that by 8 kJ/mol or more, since exact exchange favours it. Other singlet molecules are restricted and untested. r²SCAN has no exact exchange, and usually puts barriers too low. Spin–orbit coupling is left out, but for the levels of free O, OH and halogen atoms, which are from separate first-order PBE0 runs in our DFT code.", "CCSD(T)": "On restricted Hartree–Fock orbitals with a frozen core, in def2-TZVPP, plus MP2's change on going to def2-QZVPP. It isn't extrapolated to a complete basis. Transition metals' outer s and p shells, and the d shells of Ga to Br and In to I, are correlated in these valence bases with no counterpoise correction, which overbinds their saddles and complexes (by up to 26 kJ/mol, or 39%, in a few tests in MP2).", "thermal_terms": "Ideal gases at 1 bar, of rigid rotors with unscaled harmonic vibrations, each in one conformer. The entropy of modes under about 100 cm⁻¹ is damped by Grimme's formula. All the methods share these terms.", "rates": "Transition-state theory from the free reactants over each saddle, with Eckart's tunnelling. That is in series with their meeting, as hard spheres 5 Å across, and with the products' parting, by detailed balance with such a meeting (or for a single product, with its falling apart at kT/h). They're forward rates, in the limit of high pressure, with any complex in a steady state. An error of 10 kJ/mol changes one eightfold at 300 °C. The shared entropies' error can be tenfold too, and isn't in the spread."}, "known_errors": ["Against measurements on small molecules, ωB97M-V missed three of our five marks. Its reaction enthalpies are off by 7 kJ/mol on average (8%) in 27 cases with no transition metal, which passed, and by 20 (24%) in 14 with one, which missed. Its 16 rates of abstraction are off threefold on average, which passed. Its 12 other rates are off twentyfold, and their changes between like cases by 106%, which missed. The worst are its only two of transition metals: Ti(NMe2)4 with NH3 is ten million times too slow, for no known reason, and Fe(CO)4 with H2, which changes spin, 20,000 times too fast. Its 20 activation energies are off by 7 kJ/mol (42%), which missed. In that order CCSD(T), which lacks that Ti case, is off by 6%, 16%, elevenfold, eightfold and 21%. Four more cases have no calculated rate. Nearly all the rates are of silanes and germanes, and none is of Mo, W, Ru, Rh or Ir, nor of an exchange between centres, a silylation, an addition to an oxo or a transfer of O.", "In 47 random cases with a rate, most of them small, a separate search from other random starts gave one over ten times higher in 1 (2%), by 300,000 times, and over ten times lower in 2.", "DFT refines only the potential's lowest saddle for a stage, unless that fails. "], "molecules": {"Ir(MeCp)": {"spin": "triplet", "other_spins_over_it_kJ_mol": {"singlet": {"ωB97M-V": 32.2, "PW6B95-D3(BJ)": 19.5, "PBE0-D3(BJ)": 25.1, "r²SCAN-D4": 26.0}}, "charges_e": ["Ir +0.03"], "dipole_D": 0.5, "symmetry_number": 1}, "CH3OH": {"spin": "singlet", "reacting_bonds": ["O–H 0.96 Å, order 0.98"], "charges_e": ["O -0.26"], "dipole_D": 1.78, "symmetry_number": 1}, "IrH(CH3O)(MeCp)": {"spin": "singlet", "reacting_bonds": ["Ir–O 1.91 Å, order 0.93", "Ir–H 1.60 Å, order 0.96"], "charges_e": ["Ir +0.17"], "dipole_D": 3.17, "symmetry_number": 1}}, "the_parted_bond_in_the_product": "O–H 2.46 Å, order 0.00", "reaction_enthalpy_at_298_K_kJ_mol": {"ωB97M-V": -268.4, "PW6B95-D3(BJ)": -270.2, "PBE0-D3(BJ)": -270.6, "r²SCAN-D4": -287.6, "CCSD(T)": -290.9, "range": "22.5 kJ/mol, 8% of their mean size", "signs": "agree"}, "of_which_zero_point_kJ_mol": 1.9, "reaction_entropy_at_298_K_J_mol_K": -178.9, "ωB97M-V_reaction_free_energy_at_1_bar_kJ_mol": {"100 °C": -201.1, "200 °C": -182.4, "300 °C": -163.8, "400 °C": -145.3}, "paths": [{"whole_spin": "singlet", "tries": 176, "path": "The lowest found. A lower one may exist.", "stages": [{"saddle_between": "the reactants' complex and the product, by descents on the potential, whose saddle is like this one", "imaginary_mode_cm-1": "1162i", "enthalpy_over_the_free_reactants_at_298_K_kJ_mol": {"ωB97M-V": -61.3, "PW6B95-D3(BJ)": -67.7, "PBE0-D3(BJ)": -70.5, "r²SCAN-D4": -85.1, "CCSD(T)": -85.8, "range": "24.5 kJ/mol, 33% of their mean size", "signs": "agree"}, "of_which_zero_point_kJ_mol": -4.8, "entropy_at_298_K_J_mol_K": -179.2, "parting": ["O–H 1.19 Å, order 0.48"], "forming": ["Ir–O 2.06 Å, order 0.46", "Ir–H 1.74 Å, order 0.53"], "charge_on_the_first_reactants_atoms_e": 0.01, "structure_Å": "Ir 0.00 0.00 0.00; C 1.54 3.01 1.55; H 1.60 3.31 0.50; H 1.10 3.86 2.11; H 2.56 2.85 1.92; C 0.70 1.78 1.72; C -0.68 1.65 1.20; H -1.26 2.48 0.80; C -1.22 0.40 1.62; H -2.27 0.09 1.62; C -0.06 -0.37 2.05; H -0.10 -1.38 2.46; C 1.06 0.57 2.25; H 2.05 0.30 2.64; C 1.59 -2.44 -0.77; H 2.47 -2.03 -0.25; H 1.01 -3.05 -0.06; H 1.92 -3.09 -1.60; O 0.80 -1.39 -1.30; H -0.35 -1.36 -1.02"}]}, {"whole_spin": "triplet", "tries": 176, "path": "The lowest found. A lower one may exist.", "stages": [{"saddle_between": "the reactants' complex and the product, by descents on the potential, whose saddle is like this one", "imaginary_mode_cm-1": "1346i", "enthalpy_over_the_free_reactants_at_298_K_kJ_mol": {"ωB97M-V": -39.7, "PW6B95-D3(BJ)": -41.7, "PBE0-D3(BJ)": -49.5, "r²SCAN-D4": -70.9, "range": "31.2 kJ/mol, 62% of their mean size", "signs": "agree"}, "of_which_zero_point_kJ_mol": -6.9, "entropy_at_298_K_J_mol_K": -168.6, "parting": ["O–H 1.32 Å, order 0.38"], "forming": ["Ir–O 2.05 Å, order 0.54", "Ir–H 1.69 Å, order 0.60"], "charge_on_the_first_reactants_atoms_e": 0.03, "spin_on_them": 1.68, "structure_Å": "Ir 0.00 0.00 0.00; C -1.32 2.35 1.84; H -1.52 2.98 0.96; H -2.11 2.55 2.59; H -0.35 2.65 2.27; C -1.31 0.90 1.46; C -2.12 0.27 0.45; H -2.80 0.79 -0.23; C -1.90 -1.14 0.51; H -2.35 -1.89 -0.14; C -0.99 -1.40 1.58; H -0.62 -2.39 1.87; C -0.64 -0.16 2.17; H 0.04 -0.02 3.02; C 2.55 -1.54 -0.22; H 2.01 -2.48 -0.39; H 3.55 -1.59 -0.69; H 2.68 -1.40 0.87; O 1.84 -0.45 -0.80; H 1.62 0.48 0.11"}], "lowest_complexes_found": [{"what": "the reactants' complex", "enthalpy_over_the_free_reactants_at_298_K_kJ_mol": {"ωB97M-V": -103.7, "PW6B95-D3(BJ)": -96.0, "PBE0-D3(BJ)": -98.9, "r²SCAN-D4": -103.4, "range": "7.7 kJ/mol, 8% of their mean size", "signs": "agree"}, "entropy_at_298_K_J_mol_K": -160.6, "parting": ["O–H 0.96 Å, order 0.95"], "forming": ["Ir–O 2.16 Å, order 0.31", "Ir–H 2.63 Å, order 0.00"], "charge_on_the_first_reactants_atoms_e": -0.22, "spin_on_them": 1.93}]}], "rates": {"whole_spin": "singlet", "°C": [100, 200, 300, 400], "log10_rate_constant_cm3_per_molecule_and_s": {"ωB97M-V": [-9.4, -9.5, -10.1, -10.8], "PW6B95-D3(BJ)": [-9.4, -9.4, -9.7, -10.3], "PBE0-D3(BJ)": [-9.4, -9.4, -9.5, -10.1], "r²SCAN-D4": [-9.4, -9.3, -9.3, -9.4], "CCSD(T)": [-9.4, -9.3, -9.3, -9.4], "range": [0.0, 0.2, 0.8, 1.4]}, "ωB97M-V_log10_chance_per_collision": [0.0, -0.2, -0.8, -1.5], "ωB97M-V_limited_at_300_°C_by": "a saddle", "ωB97M-V_tunnelling_factor_at_the_highest_saddle": [1.0, 1.0, 1.0, 1.0]}, "doubts": ["A single product has to lose its energy in collisions, so at a reactor's low pressure the rate can be far lower, or the product may fall apart in another way.", "An open 5d shell has strong spin–orbit coupling, which is left out, and can move these energies by tens of kJ/mol.", "Some of these results are doubtful; see the notes after them."], "notes_on_the_results": {"doubts": ["The rate is the singlet path's, which the reactants in their lowest spins can reach only by a change of spin. That crossing wasn't calculated, and can make it far slower.", "The triplet path, which the reactants enter with no crossing, gives a log10 rate constant of -11.4 at 300 °C in ωB97M-V, which is what would remain if they never crossed on the way in.", "Its highest saddle lies below the free reactants in electronic energy, where transition-state theory overstates the rate. No barrier was sought on the way into the complex before it."]}, "run_times": ["search over shapes, conformers and spins, with the learned potential OrbMol-v2, 3 runs (6 to 20 atoms): 12 to 155 s each on 4 vCPUs (AMD EPYC).", "ωB97X-D3(BJ) relaxations and vibrations, and single points in four functionals, in PySCF, 2 runs (14 to 20 atoms): 2,781 to 3,401 s each on 8 vCPUs (AMD EPYC, Intel Xeon).", "ωB97X-D3(BJ) relaxations and vibrations, and single points in four functionals, in PySCF (6 atoms): 31 s on 4 vCPUs (AMD EPYC).", "search for a reaction's path, with the learned potential OrbMol-v2, 4 runs (20 atoms): 427 to 570 s each on 16 vCPUs (AMD EPYC, Intel Xeon).", "ωB97X-D3(BJ) saddle search and vibrations, and single points in four functionals, in PySCF, 2 runs (20 atoms): 1,684 to 2,257 s each on 8 vCPUs (AMD EPYC, Intel Xeon).", "CCSD(T) in a triple-zeta basis, and MP2 in that and a quadruple-zeta one, in PySCF, 3 runs (14 to 20 atoms): 6,182 to 14,783 s each on 32 vCPUs (AMD EPYC).", "ωB97X-D3(BJ) relaxation of a complex, its vibrations, and single points in four functionals, in PySCF (20 atoms): 2,626 s on 8 vCPUs (AMD EPYC).", "CCSD(T) in a triple-zeta basis, and MP2 in that and a quadruple-zeta one, in PySCF (6 atoms): 21 s on 4 vCPUs (AMD EPYC)."]}